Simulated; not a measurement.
{"material": "amorphous Si₆₂Al₃₃La₅ oxide", "family": "silicate, aluminate and oxynitride glasses", "design": {"Al": 33, "Mg": 0, "Sr": 0, "La": 5, "Y": 0, "Sc": 0, "Ta": 0, "Ti": 0, "nitrogen": 0}, "nominal_atomic_percent": {"Si": 22.06, "Al": 11.74, "La": 1.78, "O": 64.41}, "method": "One small cell of this glass, which a learned potential quenched from the melt. r²SCAN in the DFT code relaxed the atoms without spin, in a cell whose volume the potential had set, and HSE06 was run on the result. A gap lies between a cell's highest filled and lowest empty levels at Γ, so tail and defect states count. The formation energy is from the elements' crystals and O₂ and N₂ molecules, with no correction. The quench is many orders of magnitude faster than any real melt's, and the glass has no hydrogen or pores, so a deposited film may be denser or lighter. This composition may crystallise or unmix when it is really melted.", "check_against_measurements": "None of these values has been checked against measurements.", "atoms_in_the_cell": {"Al": 9, "La": 1, "O": 51, "Si": 18}, "shows_crystalline_order": false, "formation_energy_ev_per_atom": -2.97, "r2scan_gap_ev": 3.829, "hse06_gap_ev": 5.934, "relaxation": {"converged": true, "steps": 6, "energy_change_ev": -0.074, "largest_force_left_ev_per_angstrom": 0.052}, "structure_from_the_learned_potential": {"cubic_cell_side_angstrom": 10.406, "positions_angstrom": {"Al": [[2.98, 5.632, 7.863], [3.622, 3.158, 9.426], [7.552, 1.198, 3.478], [8.204, 5.667, 7.899], [9.623, 9.576, 4.502], [8.939, 9.418, 1.89], [9.863, 2.92, 3.878], [7.408, 3.107, 6.045], [9.771, 3.343, 0.638]], "La": [[4.399, 1.548, 4.072]], "O": [[2.355, 9.615, 0.159], [2.528, 4.771, 9.41], [9.174, 2.582, 9.661], [10.05, 6.74, 5.913], [3.616, 10.342, 8.507], [8.177, 2.491, 4.556], [2.996, 1.834, 10.361], [7.151, 7.204, 2.149], [7.188, 6.935, 7.279], [10.389, 8.683, 7.748], [8.724, 0.183, 8.584], [8.393, 4.624, 6.397], [10.186, 4.536, 4.411], [1.749, 7.03, 0.401], [0.367, 4.697, 0.475], [3.289, 6.707, 3.721], [9.756, 6.184, 8.405], [9.514, 2.787, 2.198], [3.859, 4.145, 4.039], [0.772, 2.036, 4.604], [10.356, 8.943, 1.066], [8.034, 6.041, 4.319], [4.787, 6.168, 8.139], [2.132, 8.676, 2.515], [5.731, 6.685, 0.01], [5.126, 8.37, 6.482], [6.349, 1.589, 2.198], [4.046, 2.396, 7.906], [0.303, 0.823, 7.022], [4.901, 4.156, 9.992], [0.893, 9.854, 4.854], [6.554, 8.254, 4.517], [4.851, 0.101, 0.542], [5.668, 3.255, 5.559], [5.364, 5.869, 5.597], [1.801, 6.801, 7.535], [5.172, 5.532, 2.312], [6.337, 0.285, 4.38], [7.149, 4.917, 9.012], [4.128, 9.347, 4.208], [7.589, 2.264, 7.504], [2.717, 1.094, 6.043], [8.75, 9.771, 5.984], [9.014, 0.262, 3.199], [4.993, 0.379, 6.223], [6.829, 1.445, 9.917], [7.433, 9.853, 1.153], [3.347, 4.535, 6.579], [9.023, 8.279, 3.41], [2.667, 4.937, 1.722], [4.645, 8.086, 1.96]], "Si": [[4.556, 4.47, 5.543], [5.671, 6.913, 6.827], [5.7, 5.402, 9.438], [5.538, 9.411, 5.23], [9.6, 10.043, 7.344], [7.63, 7.439, 3.675], [0.236, 7.111, 7.431], [5.68, 6.901, 1.589], [3.871, 0.941, 7.265], [3.535, 8.229, 3.153], [1.785, 5.4, 0.407], [3.453, 0.292, 10.109], [8.084, 1.667, 8.897], [1.14, 0.858, 5.619], [9.246, 5.498, 5.232], [6.375, 0.635, 0.83], [3.68, 5.34, 2.915], [1.497, 8.554, 1.007]]}}, "structure_relaxed_by_dft": {"cubic_cell_side_angstrom": 10.406, "positions_angstrom": {"Al": [[2.985, 5.667, 7.864], [3.631, 3.153, 9.405], [7.564, 1.198, 3.482], [8.231, 5.688, 7.913], [9.616, 9.57, 4.512], [8.935, 9.419, 1.882], [9.862, 2.933, 3.876], [7.418, 3.114, 6.057], [9.761, 3.331, 0.637]], "La": [[4.407, 1.537, 4.083]], "O": [[2.351, 9.617, 0.14], [2.534, 4.78, 9.401], [9.152, 2.576, 9.665], [10.052, 6.747, 5.936], [3.626, 10.343, 8.5], [8.183, 2.48, 4.57], [2.999, 1.833, 10.346], [7.164, 7.165, 2.147], [7.218, 6.959, 7.277], [10.38, 8.697, 7.757], [8.702, 0.178, 8.593], [8.41, 4.632, 6.412], [10.187, 4.548, 4.405], [1.743, 7.023, 0.414], [0.369, 4.68, 0.474], [3.273, 6.698, 3.704], [9.785, 6.193, 8.429], [9.497, 2.782, 2.196], [3.848, 4.157, 4.047], [0.759, 2.031, 4.597], [10.359, 8.953, 1.057], [8.037, 6.048, 4.341], [4.811, 6.169, 8.125], [2.153, 8.695, 2.5], [5.748, 6.672, 0.01], [5.132, 8.381, 6.499], [6.348, 1.572, 2.205], [4.049, 2.387, 7.893], [0.278, 0.836, 7.022], [4.917, 4.143, 9.968], [0.877, 9.853, 4.875], [6.547, 8.248, 4.503], [4.839, 0.101, 0.559], [5.66, 3.272, 5.555], [5.386, 5.877, 5.611], [1.819, 6.844, 7.539], [5.154, 5.515, 2.299], [6.328, 0.274, 4.372], [7.167, 4.92, 9.007], [4.131, 9.32, 4.213], [7.554, 2.26, 7.512], [2.701, 1.092, 6.035], [8.745, 9.776, 5.991], [9.019, 0.262, 3.196], [4.986, 0.39, 6.207], [6.802, 1.442, 9.92], [7.433, 9.846, 1.142], [3.343, 4.568, 6.577], [9.015, 8.279, 3.4], [2.659, 4.922, 1.715], [4.657, 8.054, 1.975]], "Si": [[4.555, 4.493, 5.547], [5.708, 6.924, 6.829], [5.714, 5.395, 9.427], [5.538, 9.399, 5.231], [9.586, 10.051, 7.353], [7.636, 7.432, 3.672], [0.242, 7.133, 7.448], [5.689, 6.875, 1.588], [3.849, 0.936, 7.253], [3.54, 8.215, 3.149], [1.776, 5.396, 0.399], [3.454, 0.289, 10.097], [8.061, 1.655, 8.901], [1.116, 0.86, 5.628], [9.266, 5.506, 5.244], [6.37, 0.621, 0.833], [3.667, 5.333, 2.907], [1.498, 8.556, 0.998]]}}, "run_times": ["a learned potential's quench at 7 K/ps in LAMMPS, 4 melts to a run, 4 runs (399 atoms): 3,549 to 3,982 s each on 4 vCPUs (AMD EPYC).", "a learned potential's quench of 6 small cells in LAMMPS (79 atoms): 274 s on 4 vCPUs (AMD EPYC).", "r²SCAN relaxation, 6 runs (79 to 81 atoms): 25 to 67 s each on 16 vCPUs (AMD EPYC, Intel Xeon).", "r²SCAN single point, 6 runs (79 to 81 atoms): 6 to 11 s each on 16 vCPUs (AMD EPYC).", "HSE06 single point, 6 runs (79 to 81 atoms): 12 to 23 s each on 16 vCPUs (AMD EPYC)."]}